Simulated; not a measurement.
{"reaction": "Ni(Me-amd)2 + BH3 → NiH(Me-amd) + BH2N(C(CH3)(NCH3))(CH3)", "what": "Exchange of ligands in the gas: Me-amd on Ni changes places with H on the B of BH3.", "abbreviations": {"Me-amd": "N,N'-dimethylacetamidinate, C4H9N2"}, "about": "One reaction of two uncharged molecules in the gas. The first is a precursor for atomic layer or chemical vapour deposition, a fragment of one or the product of its earlier exchanges, and the other a co-reactant, etchant, by-product or radical that it may meet. Such reactions run where doses overlap, and are only analogues of those on a surface. The reaction was listed by rule, so the same pair may react faster in another way, and its molecules may never have been made. Each is taken as a monomer, though some, such as BH3 and many of Al's, dimerise. Formulas show which atoms are joined, and no multiple bonds.", "method": {"program": "PySCF 2.15.1, in Gaussian basis sets with density fitting. Elements beyond Kr have scalar-relativistic core potentials, and lighter ones no relativity.", "search": "The learned potential OrbMol-v2 searched each molecule's shapes, conformers and spins. It sought the path from random guesses with the bonds half made, and by drawing the free molecules together, and followed each saddle down on both sides. Isomers of one complex are taken to interconvert freely.", "structures": "The lowest few forms of each molecule and the lowest path's saddles were relaxed in ωB97X-D3(BJ), in def2-TZVP with def2-SVP on C and H. So were that path's intermediates, and the reactants' complex and the deepest one where the potential binds them by over 34 kJ/mol, in one whole spin. That functional also gave the harmonic vibrations (by finite differences), the dipoles, the Mayer bond orders and the Hirshfeld charges, whose free atoms are spherical, spin-restricted Hartree–Fock ones.", "energies": "Single points on those structures in def2-TZVPD, with no counterpoise correction. ωB97M-V is the main method, and each molecule has the spin that is lowest in it. Open shells are unrestricted, and so is a singlet saddle, pair's complex or molecule with a partly filled d shell, where ωB97X-D3(BJ) finds that lower. Those states were tested for stability only in that functional, from which the others start. The d⁰ molecules of Cr, Ru and Os were tested too, unless a doubt says otherwise, but are taken as open shells only where all four functionals prefer that by 8 kJ/mol or more, since exact exchange favours it. Other singlet molecules are restricted and untested. r²SCAN has no exact exchange, and usually puts barriers too low. Spin–orbit coupling is left out, but for the levels of free O, OH and halogen atoms, which are from separate first-order PBE0 runs in our DFT code.", "thermal_terms": "Ideal gases at 1 bar, of rigid rotors with unscaled harmonic vibrations, each in one conformer. The entropy of modes under about 100 cm⁻¹ is damped by Grimme's formula. All the methods share these terms.", "rates": "Transition-state theory from the free reactants over each saddle, with Eckart's tunnelling. That is in series with their meeting, as hard spheres 5 Å across, and with the products' parting, by detailed balance with such a meeting (or for a single product, with its falling apart at kT/h). They're forward rates, in the limit of high pressure, with any complex in a steady state. An error of 10 kJ/mol changes one eightfold at 300 °C. The shared entropies' error can be tenfold too, and isn't in the spread."}, "known_errors": ["Against measurements on small molecules, ωB97M-V missed three of our five marks. Its reaction enthalpies are off by 7 kJ/mol on average (8%) in 27 cases with no transition metal, which passed, and by 20 (24%) in 14 with one, which missed. Its 16 rates of abstraction are off threefold on average, which passed. Its 12 other rates are off twentyfold, and their changes between like cases by 106%, which missed. The worst are its only two of transition metals: Ti(NMe2)4 with NH3 is ten million times too slow, for no known reason, and Fe(CO)4 with H2, which changes spin, 20,000 times too fast. Its 20 activation energies are off by 7 kJ/mol (42%), which missed. In that order CCSD(T), which lacks that Ti case, is off by 6%, 16%, elevenfold, eightfold and 21%. Four more cases have no calculated rate. Nearly all the rates are of silanes and germanes, and none is of Mo, W, Ru, Rh or Ir, nor of an exchange between centres, a silylation, an addition to an oxo or a transfer of O.", "In 47 random cases with a rate, most of them small, a separate search from other random starts gave one over ten times higher in 1 (2%), by 300,000 times, and over ten times lower in 2.", "DFT refines only the potential's lowest saddle for a stage, unless that fails. "], "molecules": {"Ni(Me-amd)2": {"spin": "singlet", "other_spins_over_it_kJ_mol": {"triplet": {"ωB97M-V": 24.0, "PW6B95-D3(BJ)": 24.0, "PBE0-D3(BJ)": 18.0, "r²SCAN-D4": 35.5}}, "reacting_bonds": ["Ni–N 1.92 Å, order 0.61; summed over that group's 2 donor atoms, 1.21"], "charges_e": ["Ni +0.18"], "dipole_D": 0.03, "symmetry_number": 2}, "BH3": {"spin": "singlet", "reacting_bonds": ["B–H 1.20 Å, order 0.98"], "charges_e": ["B +0.18"], "dipole_D": 0.0, "symmetry_number": 6}, "NiH(Me-amd)": {"spin": "triplet", "other_spins_over_it_kJ_mol": {"singlet, as one determinant that mixes spins (⟨S²⟩ is 0.54 in ωB97M-V), so the pure spin's gap can be twice this": {"ωB97M-V": 22.7, "PW6B95-D3(BJ)": 19.1, "PBE0-D3(BJ)": 24.6, "r²SCAN-D4": 21.7}}, "reacting_bonds": ["Ni–H 1.54 Å, order 0.98"], "charges_e": ["Ni +0.29"], "dipole_D": 3.33, "symmetry_number": 1}, "BH2N(C(CH3)(NCH3))(CH3)": {"spin": "singlet", "reacting_bonds": ["B–N 1.60 Å, order 0.81; summed over that group's 2 donor atoms, 1.62"], "charges_e": ["B +0.03"], "dipole_D": 4.23, "symmetry_number": 2}}, "reaction_enthalpy_at_298_K_kJ_mol": {"ωB97M-V": -3.7, "PW6B95-D3(BJ)": -9.0, "PBE0-D3(BJ)": -20.6, "r²SCAN-D4": 6.6, "range": "27.2 kJ/mol, 273% of their mean size", "signs": "differ"}, "of_which_zero_point_kJ_mol": 2.9, "reaction_entropy_at_298_K_J_mol_K": 62.7, "ωB97M-V_reaction_free_energy_at_1_bar_kJ_mol": {"100 °C": -27.9, "200 °C": -35.2, "300 °C": -42.7, "400 °C": -50.3}, "paths": [{"whole_spin": "singlet", "tries": 104, "path": "The lowest found. A lower one may exist.", "stages": [{"saddle_between": "the reactants' complex and an intermediate with both the old and the new bonds, by descents on the potential, whose saddle is like this one", "imaginary_mode_cm-1": "103i", "enthalpy_over_the_free_reactants_at_298_K_kJ_mol": {"ωB97M-V": -121.1, "PW6B95-D3(BJ)": -128.1, "PBE0-D3(BJ)": -137.0, "r²SCAN-D4": -123.4, "range": "15.9 kJ/mol, 12% of their mean size", "signs": "agree"}, "of_which_zero_point_kJ_mol": 16.8, "entropy_at_298_K_J_mol_K": -162.5, "parting": ["Ni–N 1.96 Å, order 0.48; summed over that group's 2 donor atoms, 0.70", "B–H 1.26 Å, order 0.76"], "forming": ["Ni–H 1.83 Å, order 0.24", "B–N 1.61 Å, order 0.66"], "other_bonds_between_the_two": ["Ni–B 2.41 Å, order 0.18"], "charge_on_the_first_reactants_atoms_e": 0.34, "spin_on_them": 0.04, "structure_Å": "Ni 0.00 0.00 0.00; C -2.49 0.00 1.93; H -2.77 -1.07 1.87; H -1.85 0.13 2.81; H -3.41 0.59 2.09; N -1.77 0.41 0.75; C -2.27 0.91 -0.33; C -3.73 1.11 -0.62; H -4.06 0.37 -1.37; H -3.91 2.11 -1.03; H -4.35 0.97 0.28; N -1.32 1.25 -1.26; C -1.71 1.42 -2.65; H -2.40 0.62 -2.97; H -2.19 2.40 -2.82; H -0.82 1.37 -3.27; C 2.62 -0.13 -1.74; H 3.19 -0.93 -2.25; H 2.14 0.48 -2.52; H 3.33 0.51 -1.20; N 1.59 -0.68 -0.88; C 1.84 -1.44 0.17; C 3.18 -2.02 0.52; H 3.07 -3.02 0.97; H 3.68 -1.38 1.27; H 3.83 -2.10 -0.36; N 0.75 -1.55 0.93; C 0.79 -2.09 2.27; H 1.12 -3.14 2.28; H -0.22 -2.06 2.69; H 1.45 -1.52 2.95; B -0.18 2.28 -0.75; H -0.71 3.24 -0.23; H 0.55 1.74 0.12; H 0.51 2.55 -1.71"}, {"saddle_between": "an intermediate with both the old and the new bonds and the products' complex, by descents on the potential, whose saddle is like this one", "imaginary_mode_cm-1": "108i", "enthalpy_over_the_free_reactants_at_298_K_kJ_mol": {"ωB97M-V": -101.1, "PW6B95-D3(BJ)": -91.4, "PBE0-D3(BJ)": -99.6, "r²SCAN-D4": -107.4, "range": "16.0 kJ/mol, 16% of their mean size", "signs": "agree"}, "of_which_zero_point_kJ_mol": 14.4, "entropy_at_298_K_J_mol_K": -159.4, "parting": ["Ni–N 1.92 Å, order 0.50", "B–H 2.30 Å, order 0.13"], "forming": ["Ni–H 1.48 Å, order 0.86", "B–N 1.41 Å, order 1.26"], "charge_on_the_first_reactants_atoms_e": 0.14, "structure_Å": "Ni 0.00 0.00 0.00; C -2.62 -1.78 1.11; H -1.70 -2.12 0.60; H -2.59 -2.12 2.15; H -3.49 -2.25 0.61; N -2.72 -0.32 1.09; C -2.79 0.25 -0.21; C -4.17 0.55 -0.70; H -4.80 -0.35 -0.59; H -4.22 0.90 -1.74; H -4.61 1.33 -0.05; N -1.68 0.47 -0.79; C -1.57 1.08 -2.11; H -0.77 0.56 -2.65; H -2.50 1.04 -2.70; H -1.27 2.13 -1.99; C 2.51 -0.73 1.67; H 3.57 -0.93 1.44; H 2.46 0.24 2.18; H 2.17 -1.50 2.39; N 1.69 -0.68 0.48; C 1.59 -1.65 -0.40; C 2.37 -2.94 -0.37; H 2.70 -3.23 -1.38; H 1.73 -3.75 0.01; H 3.25 -2.87 0.28; N 0.65 -1.37 -1.30; C 0.12 -2.40 -2.17; H 0.89 -2.83 -2.83; H -0.65 -1.95 -2.83; H -0.36 -3.23 -1.63; B -2.24 0.51 2.13; H -2.32 1.70 1.98; H -0.19 0.91 1.16; H -1.95 0.02 3.18"}], "lowest_complexes_found": [{"what": "an intermediate with both the old and the new bonds", "enthalpy_over_the_free_reactants_at_298_K_kJ_mol": {"ωB97M-V": -218.5, "PW6B95-D3(BJ)": -221.6, "PBE0-D3(BJ)": -234.7, "r²SCAN-D4": -234.8, "range": "16.3 kJ/mol, 7% of their mean size", "signs": "agree"}, "entropy_at_298_K_J_mol_K": -169.2, "parting": ["Ni–N 1.90 Å, order 0.60", "B–H 1.30 Å, order 0.59"], "forming": ["Ni–H 1.63 Å, order 0.43", "B–N 1.54 Å, order 0.87"], "other_bonds_between_the_two": ["Ni–B 2.17 Å, order 0.32", "Ni–H 2.07 Å, order 0.12"], "charge_on_the_first_reactants_atoms_e": 0.22}, {"what": "the reactants' complex", "enthalpy_over_the_free_reactants_at_298_K_kJ_mol": {"ωB97M-V": -139.1, "PW6B95-D3(BJ)": -136.5, "PBE0-D3(BJ)": -144.2, "r²SCAN-D4": -141.7, "range": "7.7 kJ/mol, 5% of their mean size", "signs": "agree"}, "entropy_at_298_K_J_mol_K": -160.7, "parting": ["Ni–N 1.92 Å, order 0.54; summed over that group's 2 donor atoms, 1.06", "B–H 1.22 Å, order 0.94"], "forming": ["Ni–H 2.85 Å, order 0.00", "B–N 1.63 Å, order 0.68"], "charge_on_the_first_reactants_atoms_e": 0.43}]}, {"whole_spin": "triplet", "tries": 296, "path": "The lowest found. A lower one may exist.", "stages": [{"no_barrier": "On the potential the free reactants can fall together into an intermediate with both the old and the new bonds with no barrier. ωB97X-D3(BJ) single points at 16 places on that approach, from +22 to -163 kJ/mol over those molecules in their lowest spins, show none over 4 kJ/mol, though one between two of them wouldn't show, and that functional and basis tend to bind more than ωB97M-V does."}, {"no_saddle_in_DFT": "The potential has one between an intermediate with both the old and the new bonds and the products' complex. DFT converged one from it, but its descents didn't reach those minima.", "electronic_energy_of_the_potentials_saddle_over_the_free_reactants_kJ_mol": {"ωB97M-V": -78.1, "PW6B95-D3(BJ)": -67.4, "PBE0-D3(BJ)": -78.5, "r²SCAN-D4": -56.7, "range": "21.8 kJ/mol, 31% of their mean size", "signs": "agree"}}]}], "rates": {"whole_spin": "triplet", "no_saddle": "The methods enter only by the reaction's free energy, so their agreement says nothing of the rate's error.", "°C": [100, 200, 300, 400], "log10_rate_constant_cm3_per_molecule_and_s": {"hard spheres": [-9.2, -9.2, -9.1, -9.1]}, "ωB97M-V_log10_chance_per_collision": [0.0, 0.0, 0.0, 0.0], "ωB97M-V_limited_at_300_°C_by": "the reactants' meeting, so this is only a ceiling, and the need to line up can make the real rate far lower"}, "doubts": ["Some of these results are doubtful; see the notes after them."], "notes_on_the_results": {"doubts": ["The singlet saddle mixes spins (⟨S²⟩ is 0.60 in ωB97M-V, for 0), so one determinant describes it poorly, and nothing was projected out.", "A complex mixes spins (⟨S²⟩ is 0.12 in ωB97M-V, for 0), so one determinant describes it poorly, and nothing was projected out.", "A stage of the triplet path has no saddle in DFT, and its rate takes that stage to be no bottleneck.", "The rate is the triplet path's, which the reactants in their lowest spins can reach only by a change of spin. That crossing wasn't calculated, and can make it far slower.", "At 100 °C and 1 bar a complex's free energy in ωB97M-V is 128 kJ/mol under both the free reactants' and the products'. So once collisions have cooled it the pair can be held there, and the products may come far more slowly than this rate, which counts only free reactants."]}, "run_times": ["search over shapes, conformers and spins, with the learned potential OrbMol-v2 (31 atoms): 342 s on 16 vCPUs (AMD EPYC).", "ωB97X-D3(BJ) relaxations and vibrations, and single points in four functionals, in PySCF (31 atoms): 16,177 s on 16 vCPUs (AMD EPYC).", "search over shapes, conformers and spins, with the learned potential OrbMol-v2, 3 runs (4 to 18 atoms): 12 to 88 s each on 4 vCPUs (AMD EPYC).", "ωB97X-D3(BJ) relaxations and vibrations, and single points in four functionals, in PySCF (4 atoms): 14 s on 4 vCPUs (AMD EPYC).", "ωB97X-D3(BJ) relaxations and vibrations, and single points in four functionals, in PySCF, 2 runs (17 to 18 atoms): 461 to 4,015 s each on 8 vCPUs (AMD EPYC).", "search for a reaction's path, with the learned potential OrbMol-v2, 3 runs (35 atoms): 1,598 to 6,005 s each on 16 vCPUs (AMD EPYC, Intel Xeon).", "ωB97X-D3(BJ) saddle search and vibrations, and single points in four functionals, in PySCF, 3 runs (35 atoms): 11,655 to 49,095 s each on 16 vCPUs (AMD EPYC).", "ωB97X-D3(BJ) relaxation of a complex, its vibrations, and single points in four functionals, in PySCF, 2 runs (35 atoms): 11,282 to 19,251 s each on 16 vCPUs (AMD EPYC).", "ωB97X-D3(BJ) single points along a path, in PySCF (35 atoms): 10,907 s on 16 vCPUs (AMD EPYC)."]}